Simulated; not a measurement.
{"series": "Selective deposition: MoCl₅ [molybdenum pentachloride] on a layer of SiMe₂(nOct)(NMe₂) [(dimethylamino)dimethyl(octyl)silane] on each surface", "what_changes": "the surface", "about": "These values are gathered from the members' own records, and the series may have further members that aren't given here. A pair of members is compared in the methods that have both. The methods disagree on it if two put it in opposite orders, each by more than any stated margin, and it's otherwise too close to tell if one is within that margin. Signs are counted likewise. A percentage is null where the mean size is within the margin. Agreement between methods doesn't show that they're right.", "quantities": [{"quantity": "the whole precursor's adsorption energy on the full layer, in eV", "methods_and_checks": ["Plane-wave PAW DFT on slabs in the DFT code. Learned potentials proposed the structures, r²SCAN+rVV10 converged them, and any other method is a single point on those. Energies have no zero-point terms. Each member has the fastest of its searched reactions, by transition-state theory at 250 °C and 10 Pa, so the sort can change along the series. A product can fall back until its by-product leaves, or until a further step uses it up, which is assumed to take a second. An H atom that splits off an arriving molecule on a metal is assumed not to return. The layer is one packing in a small periodic cell, on an ideal slab, and a missing molecule repeats in every cell. A real layer has a range of gaps, and boundaries and dirt, and can spread aside to make room. A co-reactant can also change it, as by hydrolysing a silane's remaining ligands. So these numbers don't say whether a real film grows. No barrier in a layer has been checked against a measurement. Forty cases on layers were searched again, from another seed and with twice the effort. In r²SCAN+rVV10, 76 bound states moved by 0.06 eV on average (5% of the binding), and three were lower by 0.2 to 0.9 eV. 126 reactions' tops moved by 0.15 eV (13% of their mean distance from the gas's level): 12 were lower by 0.2 to 1.3 eV, and 14 higher by 0.2 to 1.0. So the fastest rate at 250 °C moved over a hundredfold on 17 of 75 faces. Both searches share their potentials and their rules for sites, and can miss the same path. These are calculated steps on ideal slabs, and no forecast of whether or where a film grows, even where the methods agree. A rule that we built on such steps called 22 of 50 published cases of selective deposition rightly (44%), where always saying “no selectivity” gets 25."], "members": [{"member": "amorphous SiO₂ with 4.1 OH per nm²", "r²SCAN+rVV10": -0.83, "rev-vdW-DF2": -0.8, "optB88-vdW": -1.14, "HSE06-D3(BJ)": -0.98}, {"member": "bare Mo(110)", "note": "It's held by a transfer of charge, with no bond, and so this depends on its coverage.", "r²SCAN+rVV10": -2.42, "rev-vdW-DF2": -2.0, "optB88-vdW": -2.34}, {"member": "bare W(110)", "r²SCAN+rVV10": -5.96, "rev-vdW-DF2": -5.38, "optB88-vdW": -5.34}], "agreement": {"margin": 0.1, "all methods": {"on_each_member's_sign": {"agree": 3, "disagree": 0}, "on_each_pair's_order": {"agree": 3, "disagree": 0}}, "rev-vdW-DF2 against r²SCAN+rVV10": {"on_each_member's_sign": {"agree": 3, "disagree": 0}, "on_each_pair's_order": {"agree": 3, "disagree": 0}, "mean_difference": 0.343, "mean_absolute_difference_as_percent_of_the_mean_size": 11.2, "mean_absolute_difference_in_changes_between_members_as_percent_of_their_mean_size": 10.7}, "optB88-vdW against r²SCAN+rVV10": {"on_each_member's_sign": {"agree": 3, "disagree": 0}, "on_each_pair's_order": {"agree": 3, "disagree": 0}, "mean_difference": 0.13, "mean_absolute_difference_as_percent_of_the_mean_size": 11.0, "mean_absolute_difference_in_changes_between_members_as_percent_of_their_mean_size": 18.1}}}, {"quantity": "the energy of the fastest reaction's top on the full layer, from the reactants, in eV", "methods_and_checks": ["Plane-wave PAW DFT on slabs in the DFT code. Learned potentials proposed the structures, r²SCAN+rVV10 converged them, and any other method is a single point on those. Energies have no zero-point terms. Each member has the fastest of its searched reactions, by transition-state theory at 250 °C and 10 Pa, so the sort can change along the series. A product can fall back until its by-product leaves, or until a further step uses it up, which is assumed to take a second. An H atom that splits off an arriving molecule on a metal is assumed not to return. The layer is one packing in a small periodic cell, on an ideal slab, and a missing molecule repeats in every cell. A real layer has a range of gaps, and boundaries and dirt, and can spread aside to make room. A co-reactant can also change it, as by hydrolysing a silane's remaining ligands. So these numbers don't say whether a real film grows. No barrier in a layer has been checked against a measurement. Forty cases on layers were searched again, from another seed and with twice the effort. In r²SCAN+rVV10, 76 bound states moved by 0.06 eV on average (5% of the binding), and three were lower by 0.2 to 0.9 eV. 126 reactions' tops moved by 0.15 eV (13% of their mean distance from the gas's level): 12 were lower by 0.2 to 1.3 eV, and 14 higher by 0.2 to 1.0. So the fastest rate at 250 °C moved over a hundredfold on 17 of 75 faces. Both searches share their potentials and their rules for sites, and can miss the same path. These are calculated steps on ideal slabs, and no forecast of whether or where a film grows, even where the methods agree. A rule that we built on such steps called 22 of 50 published cases of selective deposition rightly (44%), where always saying “no selectivity” gets 25."], "members": [{"member": "amorphous SiO₂ with 4.1 OH per nm²", "note": "O–[C₁₀H₂₃Si]* + MoCl₅ → O–MoCl₄* + [C₁₀H₂₃Si]Cl, where the inhibitor's group is in square brackets.", "r²SCAN+rVV10": 1.58, "rev-vdW-DF2": 1.76, "optB88-vdW": 1.6, "HSE06-D3(BJ)": 1.68}, {"member": "bare Mo(110)", "note": "MoCl₅ → MoCl₄* + Cl*. Its top is a constrained structure, and no saddle. Its product has a MoCl₄ with no bond to the face or the layer. Whether that would stay wasn't calculated.", "r²SCAN+rVV10": -1.17, "rev-vdW-DF2": -0.45, "optB88-vdW": -0.71}, {"member": "bare W(110)", "note": "No further reaction was searched, since in the learned potential the precursor reacts freely with the face itself. The products of scission of its Mo–Cl bond didn't keep their bonds as DFT relaxed them."}], "agreement": {"margin": 0.1, "all methods": {"on_each_member's_sign": {"agree": 2, "disagree": 0}, "on_each_pair's_order": {"agree": 1, "disagree": 0}}, "rev-vdW-DF2 against r²SCAN+rVV10": {"on_each_member's_sign": {"agree": 2, "disagree": 0}, "on_each_pair's_order": {"agree": 1, "disagree": 0}, "mean_difference": 0.45, "mean_absolute_difference_as_percent_of_the_mean_size": 32.7, "mean_absolute_difference_in_changes_between_members_as_percent_of_their_mean_size": 19.6}, "optB88-vdW against r²SCAN+rVV10": {"on_each_member's_sign": {"agree": 2, "disagree": 0}, "on_each_pair's_order": {"agree": 1, "disagree": 0}, "mean_difference": 0.24, "mean_absolute_difference_as_percent_of_the_mean_size": 17.5, "mean_absolute_difference_in_changes_between_members_as_percent_of_their_mean_size": 16.0}}}, {"quantity": "the whole precursor's adsorption energy on the layer with one molecule missing, in eV", "methods_and_checks": ["Plane-wave PAW DFT on slabs in the DFT code. Learned potentials proposed the structures, r²SCAN+rVV10 converged them, and any other method is a single point on those. Energies have no zero-point terms. Each member has the fastest of its searched reactions, by transition-state theory at 250 °C and 10 Pa, so the sort can change along the series. A product can fall back until its by-product leaves, or until a further step uses it up, which is assumed to take a second. An H atom that splits off an arriving molecule on a metal is assumed not to return. The layer is one packing in a small periodic cell, on an ideal slab, and a missing molecule repeats in every cell. A real layer has a range of gaps, and boundaries and dirt, and can spread aside to make room. A co-reactant can also change it, as by hydrolysing a silane's remaining ligands. So these numbers don't say whether a real film grows. No barrier in a layer has been checked against a measurement. Forty cases on layers were searched again, from another seed and with twice the effort. In r²SCAN+rVV10, 76 bound states moved by 0.06 eV on average (5% of the binding), and three were lower by 0.2 to 0.9 eV. 126 reactions' tops moved by 0.15 eV (13% of their mean distance from the gas's level): 12 were lower by 0.2 to 1.3 eV, and 14 higher by 0.2 to 1.0. So the fastest rate at 250 °C moved over a hundredfold on 17 of 75 faces. Both searches share their potentials and their rules for sites, and can miss the same path. These are calculated steps on ideal slabs, and no forecast of whether or where a film grows, even where the methods agree. A rule that we built on such steps called 22 of 50 published cases of selective deposition rightly (44%), where always saying “no selectivity” gets 25."], "members": [{"member": "amorphous SiO₂ with 4.1 OH per nm²", "note": "The full layer's own pose binds less well without the missing molecule.", "r²SCAN+rVV10": -0.67, "rev-vdW-DF2": -0.61, "optB88-vdW": -0.89, "HSE06-D3(BJ)": -0.75}, {"member": "bare Mo(110)", "r²SCAN+rVV10": -6.89, "rev-vdW-DF2": -6.35, "optB88-vdW": -6.38}, {"member": "bare W(110)", "r²SCAN+rVV10": -6.85, "rev-vdW-DF2": -6.33, "optB88-vdW": -6.39}], "agreement": {"margin": 0.1, "all methods": {"on_each_member's_sign": {"agree": 3, "disagree": 0}, "on_each_pair's_order": {"agree": 2, "disagree": 0, "too_close_to_tell": 1}}, "rev-vdW-DF2 against r²SCAN+rVV10": {"on_each_member's_sign": {"agree": 3, "disagree": 0}, "on_each_pair's_order": {"agree": 2, "disagree": 0, "too_close_to_tell": 1}, "mean_difference": 0.373, "mean_absolute_difference_as_percent_of_the_mean_size": 7.8, "mean_absolute_difference_in_changes_between_members_as_percent_of_their_mean_size": 7.7}, "optB88-vdW against r²SCAN+rVV10": {"on_each_member's_sign": {"agree": 3, "disagree": 0}, "on_each_pair's_order": {"agree": 2, "disagree": 0, "too_close_to_tell": 1}, "mean_difference": 0.25, "mean_absolute_difference_as_percent_of_the_mean_size": 8.3, "mean_absolute_difference_in_changes_between_members_as_percent_of_their_mean_size": 11.7}}}, {"quantity": "the energy of the fastest reaction's top on the layer with one molecule missing, from the reactants, in eV", "methods_and_checks": ["Plane-wave PAW DFT on slabs in the DFT code. Learned potentials proposed the structures, r²SCAN+rVV10 converged them, and any other method is a single point on those. Energies have no zero-point terms. Each member has the fastest of its searched reactions, by transition-state theory at 250 °C and 10 Pa, so the sort can change along the series. A product can fall back until its by-product leaves, or until a further step uses it up, which is assumed to take a second. An H atom that splits off an arriving molecule on a metal is assumed not to return. The layer is one packing in a small periodic cell, on an ideal slab, and a missing molecule repeats in every cell. A real layer has a range of gaps, and boundaries and dirt, and can spread aside to make room. A co-reactant can also change it, as by hydrolysing a silane's remaining ligands. So these numbers don't say whether a real film grows. No barrier in a layer has been checked against a measurement. Forty cases on layers were searched again, from another seed and with twice the effort. In r²SCAN+rVV10, 76 bound states moved by 0.06 eV on average (5% of the binding), and three were lower by 0.2 to 0.9 eV. 126 reactions' tops moved by 0.15 eV (13% of their mean distance from the gas's level): 12 were lower by 0.2 to 1.3 eV, and 14 higher by 0.2 to 1.0. So the fastest rate at 250 °C moved over a hundredfold on 17 of 75 faces. Both searches share their potentials and their rules for sites, and can miss the same path. These are calculated steps on ideal slabs, and no forecast of whether or where a film grows, even where the methods agree. A rule that we built on such steps called 22 of 50 published cases of selective deposition rightly (44%), where always saying “no selectivity” gets 25."], "members": [{"member": "amorphous SiO₂ with 4.1 OH per nm²", "note": "O–H* + MoCl₅ → O–MoCl₄* + HCl.", "r²SCAN+rVV10": -0.07, "rev-vdW-DF2": 0.13, "optB88-vdW": -0.12, "HSE06-D3(BJ)": -0.11}, {"member": "bare Mo(110)", "note": "No further reaction was searched, since in the learned potential the precursor reacts freely with the face itself. The products of scission of its Mo–Cl bond didn't keep their bonds as DFT relaxed them."}, {"member": "bare W(110)", "note": "MoCl₅ → MoCl₄* + Cl*, where the product has changes beyond this equation (2 more Cl parted from the Mo). Its top is a constrained structure, and no saddle. Somewhere on its path inhibitors have moved across the face, with no barrier calculated for that. Somewhere on its path other bonds changed too, or an inhibitor was pushed up.", "r²SCAN+rVV10": -6.39, "rev-vdW-DF2": -5.85, "optB88-vdW": -5.81}], "agreement": {"margin": 0.1, "all methods": {"on_each_member's_sign": {"agree": 1, "disagree": 1}, "on_each_pair's_order": {"agree": 1, "disagree": 0}}, "rev-vdW-DF2 against r²SCAN+rVV10": {"on_each_member's_sign": {"agree": 1, "disagree": 0, "too_close_to_tell": 1}, "on_each_pair's_order": {"agree": 1, "disagree": 0}, "mean_difference": 0.37, "mean_absolute_difference_as_percent_of_the_mean_size": 11.5, "mean_absolute_difference_in_changes_between_members_as_percent_of_their_mean_size": 5.4}, "optB88-vdW against r²SCAN+rVV10": {"on_each_member's_sign": {"agree": 1, "disagree": 0, "too_close_to_tell": 1}, "on_each_pair's_order": {"agree": 1, "disagree": 0}, "mean_difference": 0.265, "mean_absolute_difference_as_percent_of_the_mean_size": 9.8, "mean_absolute_difference_in_changes_between_members_as_percent_of_their_mean_size": 10.0}}}]}